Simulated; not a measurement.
{"material": "Cmcm LaRh(010) on R-3 Ba₂BiSbO₆(11-20)", "family": "metals on semiconductors and insulators", "design": {"substrate": "Ba2BiSbO6", "film": "LaRh", "fit": 1}, "method": "One abrupt interface between two stoichiometric slabs in vacuum, at 0 K, with the film strained to the substrate. Indices are on the axes of each space group's standard setting. Each crystal was relaxed beforehand in r²SCAN+rVV10 in VASP. The learned potential PET-MAD ranked its faces and endings, and with D3 chose the arrangement, and but for magnetic metals and some other magnets set the film's thinning and inner displacements and each slab's far face, which DFT holds as they are. r²SCAN+rVV10 in our DFT code (PAW, 480 eV, dipole correction) relaxed up to 6 Å on each side of the interface, and the same atoms of each slab alone, for up to three pairs of endings. The values are those of the pair with the highest work of separation less the cost of its two cuts, which is the potential's less what the bare slabs gain in DFT. Band edges are those of the unstrained bulk crystals in HSE06, plus any spin–orbit shift, lined up by the atoms' potentials in each slab's middle, and followed to the interface along any field there. The spin–orbit shifts of Ba₂BiSbO₆ are HSE06's own, on that build. They're how far the whole zone's edges move, against the mean potential, when the coupling is turned on.", "check_against_measurements": {"summary": "The barriers were compared with published measurements on 249 pairs, whatever face was measured and with a pair's two barriers related by its measured gap, and were 0.45 eV off for electrons and 0.53 for holes (root mean square), with the largest misses on wide gaps. Their differences between two substrates under one metal beat predicting none, though for electrons only narrowly without the gaps of over 5 eV, but those between two metals on one substrate didn't: they were 0.44 eV off against 0.38, though 70% of those measured at 0.2 eV or more had the right sign. The works were compared with those of 62 pairs, mostly from liquid drops on ceramics or glass and then raised by 28% (the median by which the solid metals' calculated surface energies exceed their liquids' measured surface tensions), and were 0.76 J/m² too high on average, most of all on nitrides, SiC and diamond, and their differences were worse than predicting none (1.04 against 0.54 J/m²). The dipole is unchecked. Where two metals' barriers were calculated to differ by 0.65 eV or more, the measured difference was typically a third of that, so a ranking of metals is the calculation's, and may not hold in real contacts. The 25 electron barriers that were calculated at 0.6 eV or less, with 1.5 eV or more for holes, were 0.5 eV too low on average. About a fifth of the library was added after this comparison: most of its magnets, ordered alloys and semimetals, every crystal of over 24 atoms, and those with Pr, Nd or a noble gas. Eleven electron barriers with those metals, seven of them Cr's, were then 0.77 eV off, or 0.43 without Cr on BN, which was 2.2 eV too low. Three more were stopped unfinished.", "properties": {"electron barrier": {"bar": "missed, with an error in a change of substrate of 0.63 eV, against a bar of 0.40 and 1.31 for predicting no change", "least_change_taken_as_resolved": "0.65 eV"}, "hole barrier": {"bar": "missed, with an error in a change of substrate of 0.80 eV, against a bar of 0.40 and 1.71 for predicting no change", "least_change_taken_as_resolved": "0.8 eV"}}, "failed": {"a barrier's change between two metals on one substrate": "an error of 0.44 eV, against a bar of 0.40 and 0.38 for predicting no change", "work of separation": "an error in a change of 1.04 J/m², against a bar of 0.45 and 0.54 for predicting no change"}}, "known_limit": "Against measurements of liquid metals on crystals with a gap, this method's works of separation did worse than predicting no change. They are those of ideal, clean faces, and can be many times the measured ones, above all on diamond, SiC and nitrides.", "warnings": ["Nothing tests how far the two crystals would react in time, or whether this interface could be grown. Other faces, endings or oxygen contents can give very different values."], "caution": "Some of these results are doubtful; see the notes after them.", "substrate": {"formula": "Ba2BiSbO6", "space_group": "R-3", "lattice_lengths_A": [6.066, 6.066, 14.669], "face": "(11-20)", "cells_in_the_ending": 1, "outer_planes_before_relaxing": "O₂, Ba₂BiSbO at 1.4 Å, O at 1.8 Å, O₃ at 2.9 Å (the cut goes through a plane of O₄, and leaves it partly filled, with O₂)", "on_the_relaxed_bare_face": "each element's outermost atom lies at a depth of 0.0 Å for O, 0.9 Å for Bi, 1.0 Å for Ba and 1.3 Å for Sb", "hse06_gap_eV": 2.59, "r2scan_rvv10_gap_without_spin_orbit_coupling_eV": 2.34, "spin_orbit_coupling_included": true, "bare_ionisation_energy_eV": 5.65, "bare_electron_affinity_eV": 3.05}, "film": {"formula": "LaRh", "space_group": "Cmcm", "lattice_lengths_A": [3.966, 11.513, 4.098], "face": "(010)", "cells_in_the_ending": 1, "outer_planes_before_relaxing": "La, Rh at 0.6 Å, Rh at 2.6 Å", "on_the_relaxed_bare_face": "each element's outermost atom lies at a depth of 0.0 Å for La and 0.6 Å for Rh", "note": "The lattice lengths are the unstrained crystal's, and the bare levels the strained film's.", "bare_work_function_eV": 2.9}, "fit": "6 cells of LaRh(010) on 2 of Ba₂BiSbO₆(11-20), with [001] along [2-201], in 102.7 Å² and 168 atoms; the film is strained by +4.3% and +1.0% in the plane and −4.6% along its normal", "values": {"electron_barrier_eV": 0.74, "hole_barrier_eV": 1.85, "work_of_separation_J_per_m2": 1.87, "shortest_distance_across_A": 2.12, "interface_dipole_eV": -0.9}, "standard_errors": {}, "definitions": {"electron_barrier_eV": "The substrate's conduction edge less the Fermi level.", "hole_barrier_eV": "The Fermi level less the substrate's valence edge.", "work_of_separation_J_per_m2": "The energy to part the interface into two relaxed slabs, with the film still strained.", "shortest_distance_across_A": "The shortest distance between an atom of the substrate and one of the film.", "interface_dipole_eV": "How far joining raises the film's levels against the substrate's, from where a common vacuum level puts them."}, "search": ["the learned potential PET-MAD, with D3's dispersion, relaxed 32 placings of 2 pairs of endings, and has a work of separation of 2.10 J/m² for this one", "Ba₂BiSbO₆ ends, before relaxing and in one cell of its face, in O₂, Ba₂BiSbO at 1.4 Å, O at 1.8 Å, O₃ at 2.9 Å (the cut goes through a plane of O₄, and leaves it partly filled, with O₂)", "LaRh ends, before relaxing and in one cell of its face, in La, Rh at 0.6 Å, Rh at 2.6 Å"], "other_endings": ["in the same DFT with Ba₂BiSbO₆ ending in O₂, Ba₂BiSbO at 1.7 Å, O at 2.1 Å (the cut goes through a plane of O₃, and leaves it partly filled, with O₂), which ranks 0.26 J/m² behind: electron barrier 0.49 eV, hole barrier 2.10 eV, dipole −0.74 eV and work of separation 1.68 J/m², with a bare ionisation energy of 5.74 eV for Ba₂BiSbO₆ and Rh–O nearest across (its joined cell's furthest atom, of O, moved 1.45 Å; less sure, for a rearranged joined cell and the start of a reaction or of mixing)"], "bonding": "shortest distance across 2.12 Å (Rh–O, the film's atom first); contacts within 1.17 times their covalent radii and 0.7 Å of both atoms' shortest: Rh–O 2.9 per nm² at 2.12–2.20 Å, La–O 9.7 per nm² at 2.21–2.45 Å, Rh–Bi 1.9 per nm² at 2.69–2.73 Å, La–Ba 1.0 per nm² at 4.24 Å", "structure": {"cell_A": [[-0.103, 8.542, 0.0], [-12.029, 0.0, 0.0], [0.0, 0.0, 43.2]], "symbols": "O O O Ba Ba Bi Sb O O O O O O Ba Ba Bi Sb O O O O O O Ba Ba Bi Sb O O O O O O Ba Ba Bi Sb O O O O O O Ba Ba Bi Sb O O O O O O Ba Ba Bi Sb O O O O O O Ba Ba Bi Sb O O O O O O Ba Ba Bi Sb O O O O O O Ba Ba Bi Sb O O O O O O Ba Ba Bi Sb O O O O O O Ba Ba Bi Sb O O O O O O Ba Ba Bi Sb O O O La Rh Rh La La Rh Rh La La Rh Rh La La Rh Rh La La Rh Rh La La Rh Rh La La Rh Rh La La Rh Rh La La Rh Rh La La Rh Rh La La Rh Rh La La Rh Rh La", "substrate_atoms": 120, "positions_from_the_learned_potential_A": [[-5.33, 4.3, 7.51], [-1.78, 8.51, 7.55], [-3.27, 2.01, 8.69], [-0.36, 2.16, 8.48], [-6.42, 6.39, 8.56], [-3.5, 4.29, 8.38], [-3.12, 0.02, 8.78], [-3.37, 6.57, 8.84], [-4.99, 0.05, 9.36], [-1.32, 4.13, 10.09], [-2.1, 0.08, 10.44], [-4.42, 4.22, 10.36], [-6.09, 6.3, 11.37], [-3.12, 6.33, 11.62], [-3.04, 2.3, 11.6], [-0.04, 0.0, 11.61], [-0.06, 4.3, 11.56], [-12.02, 2.33, 11.83], [-1.6, 4.46, 12.84], [-4.37, 8.32, 13.09], [-4.81, 4.49, 13.13], [-1.56, 8.35, 13.38], [-3.01, 1.98, 14.34], [-0.04, 2.13, 14.63], [-6.08, 6.41, 14.63], [-3.06, 4.27, 14.63], [-3.01, 0.0, 14.63], [-3.11, 6.56, 14.91], [-4.55, 0.19, 15.88], [-1.31, 4.05, 16.12], [-1.75, 0.22, 16.16], [-4.52, 4.08, 16.41], [-6.07, 6.25, 17.37], [-3.09, 6.4, 17.66], [-3.02, 2.14, 17.66], [-0.0, 0.0, 17.66], [-0.05, 4.27, 17.66], [-0.05, 2.29, 17.95], [-1.6, 4.46, 18.91], [-4.37, 8.32, 19.15], [-4.81, 4.49, 19.2], [-1.56, 8.35, 19.44], [-2.96, 1.97, 20.44], [-12.05, 2.01, 20.73], [-6.1, 6.61, 20.83], [-3.09, 4.29, 20.59], [-3.1, 8.5, 20.66], [-3.1, 6.49, 20.93], [-4.52, 0.11, 21.9], [-1.45, 4.21, 22.54], [-1.67, 0.11, 22.12], [-4.94, 3.6, 22.51], [-6.91, 7.15, 25.09], [-2.46, 6.63, 23.64], [-3.19, 1.89, 23.26], [-5.69, 0.44, 25.2], [-6.01, 4.48, 23.93], [-11.1, 1.71, 25.34], [-1.76, 5.84, 26.44], [-3.79, 8.12, 25.21], [-11.35, 4.3, 7.51], [-7.79, 8.51, 7.55], [-9.29, 2.01, 8.69], [-6.37, 2.16, 8.48], [-0.4, 6.39, 8.56], [-9.51, 4.29, 8.38], [-9.13, 0.02, 8.78], [-9.39, 6.57, 8.84], [-11.0, 0.05, 9.36], [-7.33, 4.13, 10.09], [-8.12, 0.08, 10.44], [-10.44, 4.22, 10.36], [-0.08, 6.3, 11.37], [-9.14, 6.33, 11.62], [-9.05, 2.3, 11.6], [-6.06, 0.0, 11.61], [-6.08, 4.3, 11.56], [-6.0, 2.33, 11.83], [-7.61, 4.46, 12.84], [-10.38, 8.32, 13.09], [-10.82, 4.49, 13.13], [-7.58, 8.35, 13.38], [-9.03, 1.98, 14.34], [-6.05, 2.13, 14.63], [-12.1, 6.41, 14.63], [-9.07, 4.27, 14.63], [-9.02, 0.0, 14.63], [-9.12, 6.56, 14.91], [-10.57, 0.19, 15.88], [-7.32, 4.05, 16.12], [-7.76, 0.22, 16.16], [-10.53, 4.08, 16.41], [-12.08, 6.25, 17.37], [-9.11, 6.4, 17.66], [-9.04, 2.14, 17.66], [-6.01, 0.0, 17.66], [-6.07, 4.27, 17.66], [-6.06, 2.29, 17.95], [-7.61, 4.46, 18.91], [-10.38, 8.32, 19.15], [-10.82, 4.49, 19.2], [-7.58, 8.35, 19.44], [-8.99, 2.0, 20.43], [-6.09, 1.97, 20.71], [-12.03, 6.61, 20.82], [-9.08, 4.31, 20.64], [-9.02, 0.01, 20.69], [-9.21, 6.53, 20.87], [-10.53, 0.14, 21.95], [-7.41, 4.91, 22.63], [-7.73, 0.12, 22.17], [-10.64, 3.85, 22.54], [-11.72, 6.13, 24.1], [-9.07, 6.71, 23.61], [-9.2, 1.87, 23.65], [-1.07, 0.81, 25.57], [-12.04, 4.18, 23.9], [-7.07, 3.06, 24.83], [-9.68, 4.61, 26.62], [-9.6, 7.91, 26.43], [-1.4, 0.72, 35.69], [-3.44, 2.85, 35.12], [-11.43, 0.72, 33.22], [-1.43, 2.86, 32.72], [-11.4, 0.65, 30.26], [-1.46, 2.74, 30.08], [-1.4, 0.76, 28.25], [-3.41, 2.87, 27.39], [-1.46, 4.99, 35.69], [-3.49, 7.12, 35.12], [-11.48, 4.99, 33.22], [-1.48, 7.13, 32.72], [-11.57, 5.02, 30.36], [-1.55, 7.07, 29.89], [-1.63, 4.64, 28.18], [-3.44, 7.16, 27.28], [-5.41, 0.72, 35.69], [-7.45, 2.85, 35.12], [-3.41, 0.72, 33.22], [-5.44, 2.86, 32.72], [-3.46, 0.67, 30.38], [-5.4, 2.73, 29.93], [-5.59, 0.92, 27.89], [-7.55, 3.09, 27.15], [-5.47, 4.99, 35.69], [-7.5, 7.12, 35.12], [-3.46, 4.99, 33.22], [-5.49, 7.13, 32.72], [-3.48, 5.02, 30.38], [-5.5, 7.25, 29.76], [-5.5, 4.87, 28.29], [-7.65, 7.04, 27.23], [-9.42, 0.72, 35.69], [-11.46, 2.85, 35.12], [-7.42, 0.72, 33.22], [-9.45, 2.86, 32.72], [-7.4, 0.76, 30.3], [-9.41, 2.79, 29.99], [-9.27, 0.88, 27.98], [-11.19, 2.83, 27.25], [-9.48, 4.99, 35.69], [-11.51, 7.12, 35.12], [-7.47, 4.99, 33.22], [-9.5, 7.13, 32.72], [-7.42, 5.01, 30.42], [-9.46, 7.35, 30.01], [-9.53, 5.14, 28.64], [-11.5, 6.62, 26.57]], "relaxed_positions_A": [[-5.33, 4.3, 7.51], [-1.78, 8.51, 7.55], [-3.27, 2.01, 8.69], [-0.36, 2.16, 8.48], [-6.42, 6.39, 8.56], [-3.5, 4.29, 8.38], [-3.12, 0.02, 8.78], [-3.37, 6.57, 8.84], [-4.99, 0.05, 9.36], [-1.32, 4.13, 10.09], [-2.1, 0.08, 10.44], [-4.42, 4.22, 10.36], [-6.09, 6.3, 11.37], [-3.12, 6.33, 11.62], [-3.04, 2.3, 11.6], [-0.04, 0.0, 11.61], [-0.06, 4.3, 11.56], [-12.02, 2.33, 11.83], [-1.6, 4.46, 12.84], [-4.37, 8.32, 13.09], [-4.81, 4.49, 13.13], [-1.56, 8.35, 13.38], [-3.01, 1.98, 14.34], [-0.04, 2.13, 14.63], [-6.08, 6.41, 14.63], [-3.06, 4.27, 14.63], [-3.01, 0.0, 14.63], [-3.11, 6.56, 14.91], [-4.55, 0.19, 15.88], [-1.31, 4.05, 16.12], [-1.75, 0.22, 16.16], [-4.52, 4.08, 16.41], [-6.07, 6.25, 17.37], [-3.09, 6.4, 17.66], [-3.02, 2.14, 17.66], [0.0, 0.0, 17.66], [-0.05, 4.27, 17.66], [-0.05, 2.29, 17.95], [-1.6, 4.46, 18.91], [-4.37, 8.32, 19.15], [-4.81, 4.49, 19.2], [-1.56, 8.35, 19.44], [-3.02, 1.97, 20.41], [-12.07, 1.99, 20.78], [-6.12, 6.62, 20.86], [-3.1, 4.28, 20.62], [-3.11, 8.5, 20.66], [-3.07, 6.49, 20.92], [-4.52, 0.09, 21.89], [-1.47, 4.01, 22.52], [-1.7, 0.16, 22.12], [-4.93, 3.7, 22.42], [-6.91, 7.16, 25.06], [-2.44, 6.65, 23.63], [-3.22, 1.92, 23.28], [-5.64, 0.43, 25.22], [-5.99, 4.57, 23.86], [-11.01, 1.86, 25.28], [-1.66, 5.97, 26.36], [-3.69, 8.21, 25.2], [-11.35, 4.3, 7.51], [-7.79, 8.51, 7.55], [-9.29, 2.01, 8.69], [-6.37, 2.16, 8.48], [-0.4, 6.39, 8.56], [-9.51, 4.29, 8.38], [-9.13, 0.02, 8.78], [-9.39, 6.57, 8.84], [-11.0, 0.05, 9.36], [-7.33, 4.13, 10.09], [-8.12, 0.08, 10.44], [-10.44, 4.22, 10.36], [-0.08, 6.3, 11.37], [-9.14, 6.33, 11.62], [-9.05, 2.3, 11.6], [-6.06, 0.0, 11.61], [-6.08, 4.3, 11.56], [-6.0, 2.33, 11.83], [-7.61, 4.46, 12.84], [-10.38, 8.32, 13.09], [-10.82, 4.49, 13.13], [-7.58, 8.35, 13.38], [-9.03, 1.98, 14.34], [-6.05, 2.13, 14.63], [-12.1, 6.41, 14.63], [-9.07, 4.27, 14.63], [-9.02, 0.0, 14.63], [-9.12, 6.56, 14.91], [-10.57, 0.19, 15.88], [-7.32, 4.05, 16.12], [-7.76, 0.22, 16.16], [-10.53, 4.08, 16.41], [-12.08, 6.25, 17.37], [-9.11, 6.4, 17.66], [-9.04, 2.14, 17.66], [-6.01, 0.0, 17.66], [-6.07, 4.27, 17.66], [-6.06, 2.29, 17.95], [-7.61, 4.46, 18.91], [-10.38, 8.32, 19.15], [-10.82, 4.49, 19.2], [-7.58, 8.35, 19.44], [-8.97, 2.0, 20.4], [-6.08, 1.96, 20.71], [-12.03, 6.6, 20.83], [-9.1, 4.31, 20.67], [-9.02, 0.01, 20.69], [-9.21, 6.53, 20.85], [-10.5, 0.16, 21.95], [-7.47, 4.91, 22.64], [-7.72, 0.11, 22.16], [-10.63, 3.76, 22.48], [-11.82, 6.15, 23.62], [-9.15, 6.76, 23.63], [-9.1, 1.92, 23.64], [-0.95, 0.9, 25.51], [-12.01, 4.23, 23.83], [-6.9, 3.11, 24.81], [-9.34, 4.58, 26.66], [-9.6, 7.95, 26.35], [-1.37, 0.72, 35.86], [-3.4, 2.85, 35.28], [-11.39, 0.72, 33.39], [-1.39, 2.86, 32.88], [-11.35, 0.7, 30.36], [-1.41, 2.75, 29.99], [-1.29, 0.7, 28.21], [-3.26, 2.81, 27.42], [-1.42, 4.99, 35.86], [-3.45, 7.12, 35.28], [-11.44, 4.99, 33.39], [-1.45, 7.13, 32.88], [-11.57, 4.99, 30.45], [-1.46, 7.03, 29.86], [-1.58, 4.63, 28.04], [-3.39, 7.2, 27.26], [-5.38, 0.72, 35.86], [-7.41, 2.85, 35.28], [-3.37, 0.72, 33.39], [-5.4, 2.86, 32.88], [-3.42, 0.67, 30.47], [-5.33, 2.74, 29.92], [-5.52, 0.92, 27.85], [-7.42, 3.13, 27.14], [-5.43, 4.99, 35.86], [-7.46, 7.12, 35.28], [-3.42, 4.99, 33.39], [-5.45, 7.13, 32.88], [-3.4, 5.02, 30.43], [-5.45, 7.26, 29.78], [-5.43, 4.91, 28.34], [-7.66, 7.04, 27.19], [-9.39, 0.72, 35.86], [-11.42, 2.85, 35.28], [-7.38, 0.72, 33.39], [-9.41, 2.86, 32.88], [-7.36, 0.77, 30.35], [-9.35, 2.84, 29.96], [-9.31, 0.9, 27.96], [-11.06, 2.95, 27.21], [-9.44, 4.99, 35.86], [-11.47, 7.12, 35.28], [-7.43, 4.99, 33.39], [-9.46, 7.13, 32.88], [-7.35, 5.01, 30.47], [-9.52, 7.42, 29.97], [-9.48, 5.24, 28.67], [-11.53, 6.86, 26.88]], "largest_force_eV_per_A": 0.075}, "notes_on_the_results": {"warnings": ["Ba₂BiSbO₆'s bare levels, and so the dipole, are those of its partly filled plane, and may be far from a real surface's. So may the line-up, where the crystals hardly bond.", "The joined cell has rearranged, moving an atom of O in Ba₂BiSbO₆ by 2.4 Å, and another search could end elsewhere.", "The crystals have begun to react or mix, and the values include that. These atoms have lost at least half of their shortest bonds to their own crystal, and are bonded to the other: 2 O of Ba₂BiSbO₆ (from Sb to La), 2 O of Ba₂BiSbO₆ (from Sb to Rh), 1 Bi of Ba₂BiSbO₆ (from O to Rh) and 1 O of Ba₂BiSbO₆ (from Bi to Rh).", "The comparison with measurements had no search of the whole zone, and took every spin–orbit shift from r²SCAN, so it doesn't test how the edges of Ba₂BiSbO₆ are found here."]}, "run_times": ["structure search with the learned potential PET-MAD and D3 (168 atoms): 439 s on 16 vCPUs (AMD EPYC).", "r²SCAN+rVV10 potentials and edges of a bulk crystal in our DFT code (10 atoms): 5 s on 16 vCPUs (AMD EPYC).", "HSE06 band edges of a bulk crystal in our DFT code (10 atoms): 11 s on 16 vCPUs (Intel Xeon).", "r²SCAN+rVV10 relaxation of a slab in our DFT code, 4 runs (120 to 168 atoms): 77 to 1,286 s each on 16 vCPUs (AMD EPYC).", "r²SCAN+rVV10 single point of a slab in our DFT code, 2 runs (168 atoms): 341 to 356 s each on 60 vCPUs (Intel Xeon).", "r²SCAN+rVV10 single point of a slab in our DFT code, 2 runs (120 atoms): 141 to 223 s each on 16 vCPUs (AMD EPYC, Intel Xeon).", "r²SCAN+rVV10 relaxation of a slab in our DFT code (48 atoms): 305 s on 16 vCPUs (AMD EPYC).", "r²SCAN+rVV10 single point of a slab in our DFT code (48 atoms): 359 s on 16 vCPUs (Intel Xeon).", "HSE06 band edges of Ba₂BiSbO₆, at listed points and over the zone, in our DFT code (10 atoms): 13 s on 16 vCPUs (AMD EPYC).", "HSE06 band edges of Ba₂BiSbO₆ over the zone, without and with spin–orbit coupling, each started from r²SCAN, in our DFT code (10 atoms): 150 s on 16 vCPUs (Intel Xeon)."]}